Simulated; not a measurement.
{"formula": "Ti2Te", "space_group": "Pnnm", "property": "Bader charges", "method": {"name": "r²SCAN, with Bader's analysis of the density", "program": "our DFT code", "known_error": "In our tests on over 100 crystals, our DFT code's and VASP's mean charges of an element differed by 0.01 e in the median, and by about 0.3 e at most, in perchlorates, where our DFT code's match a calculation with all the electrons."}, "notes": ["Sites are numbered by element in the order of the structure's list, and are given only where an element's atoms differ by 0.05 e or more.", "A Bader charge is not an oxidation state: in a salt it's usually smaller, and in an alloy it also counts how the atoms share the space.", "Our own script averages the atoms' charges, and gives any maximum of the density on a bond between two like atoms of a non-metal or metalloid to those atoms.", "Electrons between the atoms, as in an electride, count as an atom's unless the density has a maximum there.", "The values leave out spin–orbit coupling."], "caution": "The crystal's structure or ground state is in some doubt; see the notes after the results.", "structure": {"cell": {"a": 12.319, "b": 15.246, "c": 3.695}, "sites": [["Ti", "4g", 0.027, 0.102, 0], ["Ti", "4g", 0.08, 0.5709, 0], ["Ti", "4g", 0.3165, 0.6994, 0], ["Ti", "4g", 0.3729, 0.4794, 0], ["Ti", "4g", 0.4027, 0.9267, 0], ["Ti", "4g", 0.3958, 0.2327, 0], ["Te", "4g", 0.0605, 0.2892, 0], ["Te", "4g", 0.1934, 0.8503, 0], ["Te", "4g", 0.2558, 0.0802, 0]], "relaxed_in": "r²SCAN", "starting_structure": "a guess, made by putting other elements into a known structure and scaling its cell"}, "values": {"mean_charges_e": {"Ti": 0.77, "Te": -1.55}, "charges_of_unlike_sites_e": {"Ti1": 0.66, "Ti2": 0.57, "Ti3": 0.99, "Ti4": 0.67, "Ti5": 0.72, "Ti6": 1.05, "Te1": -1.55, "Te2": -1.4, "Te3": -1.7}, "mean_basin_volumes_Å3": {"Ti": 14.2, "Te": 29.4}}, "ground_state": {"method": "r²SCAN", "program": "our DFT code", "energy_above_hull_meV_per_atom": 68, "magnetic_order": "antiferromagnetic"}, "notes_on_the_results": {"notes": ["The remaining notes are on the crystal's structure and ground state.", "The crystal's relaxation moved far from the starting structure.", "Another structure of this formula, one built by analogy with a form of Hf₂Te, in space group C2/m, lies 34 meV per atom below the crystal.", "DFT often gives a metal weak moments that the real one lacks, so this one's may not be real."]}, "run_times": {"this_property": ["Our DFT code, r²SCAN single point with Bader charges (36 atoms, 144 k-points, spin-polarised): 38 min on 16 vCPUs (Intel Xeon)."]}}